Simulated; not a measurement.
{"property": "how strain changes a point defect's energies", "host": "polar orthorhombic HfO2", "formula": "HfO2", "defect": "F on a site of O paired with Si on a site of Hf", "symbol": "F_O–Si_Hf", "method": "Plane-wave PAW DFT, in a supercell of 144 sites with one k-point away from Γ, Gaussian smearing of 0.01 eV and no symmetry, at 0 K and without vibrations, dispersion or spin–orbit coupling. Each charge starts from its own lowest site, structure and spin, which a search of many sites, rebonded shapes and random moves had found in r²SCAN and HSE06, without strain and with an older build. HSE06 relaxed the atoms to 0.005 eV/Å without strain, and to 0.01 at each strain of the series. DD-r²SCAN and r²SCAN each moved the atoms again, without strain. Each method has its own lattice and elastic constants, and its cutoff's middle is 510 eV in HSE06, 570 eV in DD-r²SCAN and 570 eV in r²SCAN. DD-r²SCAN is a dielectric-dependent global hybrid on r²SCAN, whose 21.2% of exact exchange is the inverse of r²SCAN's optical permittivity. Each relaxed cell was searched for lower electronic states. A strained one starts from the unstrained structure and magnetic order, so another form may come lower under strain. Dipoles come from the stress less the perfect supercell's, averaged over the defect's own symmetry. Charged formation energies have Kumagai and Oba's correction, with r²SCAN's static permittivity and its slope in the strain. Their dipoles take the band edge's own slope, in place of the program's estimated offset.", "known_error": "Against measurements, and as a share of their mean size, HSE06 missed the volumes of 12 dopants in Si, Ge, GaAs and diamond by 20% on average, the pressure shifts of 16 levels in Si, Ge, GaAs and InP by 19%, and the traceless dipoles of 6 defects in Si and diamond by 26%, with every clear sign right. Most of those levels' shifts are largely the band's own. No other host was checked, and so no oxide or nitride.", "definitions": "Strain and stress are positive in tension. The conventional cell's a lies along x and its b in the plane of x and y, and tensors are listed as xx, yy, zz, yz, xz and xy. The elastic dipole is minus the formation energy's slope in the strain, with the atoms' chemical potentials fixed. The relaxation volume is that energy's slope in the pressure, where 1 Å³ is 6.24 meV/GPa. It's the crystal's change of volume at a fixed number of sites. An atom's listed neighbours are only its nearest, and may leave out bonds that are over about a tenth longer. A charged defect's values depend on where its electrons go, and have the Fermi level tied to the valence band's top unless they name the conduction band. Where a strain splits either edge, dipoles and slopes take its mean, while the series takes the highest valence state and the lowest conduction one. Under biaxial strain the crystal is a film on the named plane with a free face, and under uniaxial stress a bar along the named direction with free sides, both by linear elasticity. The values hold only for the printed form and its copies under the host's symmetry. Any form on an unlike site or along an unlike bond wasn't strained, though it can lie close in energy and have slopes of the other sign.", "notes": ["By the search it can also take the charge -5, -3 and -2, at which it wasn't strained."], "host_crystal": {"space_group": "Pca2_1", "a_b_c_Å": {"HSE06": [5.245, 5.034, 5.061], "DD-r²SCAN": [5.226, 5.017, 5.043], "r²SCAN": [5.246, 5.03, 5.059]}, "volume_per_atom_Å3": {"HSE06": 11.14, "DD-r²SCAN": 11.02, "r²SCAN": 11.12}, "bulk_modulus_GPa": {"HSE06": 222, "DD-r²SCAN": 235, "r²SCAN": 223}, "elastic_constants_in_HSE06_GPa": {"C11": 384, "C12": 146, "C13": 108, "C22": 425, "C23": 134, "C33": 416, "C44": 100, "C55": 93, "C66": 137}, "band_gap_eV": {"HSE06": 6.09, "DD-r²SCAN": 6.9, "r²SCAN": 4.94}, "gap_under_pressure_meV_per_GPa": {"HSE06": 8.8, "DD-r²SCAN": 11.3, "r²SCAN": 11.1}, "dipole_to_add_per_unit_charge_for_the_conduction_band_in_HSE06_eV": [-0.1, 2.9, 3.4, 0.0, 0.0, 0.0]}, "states": [{"charge": 1, "net_spin_μB": 0, "structure_in_HSE06": {"point_group_within_0.1_Å": "1", "in_words": "One F has 2 Hf at 2.07 to 2.16 Å, and lies 0.15 Å from a site of O, which in the perfect crystal has 3 neighbours at a mean 2.10 Å. One Si lies between the sites, with 4 O at 1.61 to 1.70 Å. A site of Hf, which in the perfect crystal has 7 neighbours at a mean 2.15 Å, is empty, with 3 O at 1.83 to 2.08 Å, 1 F at 2.28 Å and 3 O at 2.36 to 2.50 Å from its middle.", "nearest_atoms_Å": ["Si -1.14 -0.09 0.79", "F 1.49 -0.49 -0.81", "O -1.21 -0.94 -0.58", "O 0.12 -0.47 1.74", "O -1.70 1.41 1.16", "O -2.32 -0.95 1.67", "Hf 2.32 -2.19 0.04", "Hf 1.93 0.67 -2.58", "O 0.86 2.05 -1.37", "O 0.93 2.02 1.36", "O -2.08 1.74 -1.38"]}, "Bader_charges_and_volumes_in_HSE06": "F -0.80 e and 12.0 Å³; Si +3.29 e and 3.1 Å³; the perfect host's Hf +2.78 e and 9.7 Å³; the perfect host's O -1.39 e and 11.9 Å³", "elastic_dipole_eV": {"HSE06": [9.7, 3.1, 6.2, -4.9, 0.7, 0.7], "DD-r²SCAN": [9.2, 2.6, 5.9, -5.0, 0.7, 0.8], "r²SCAN": [9.3, 3.0, 5.9, -4.7, 0.8, 0.8]}, "relaxation_volume_Å3": {"HSE06": 4.8, "DD-r²SCAN": 4.1, "r²SCAN": 4.5}, "relaxation_volume_with_the_Fermi_level_at_the_conduction_band_Å3": {"HSE06": 6.2, "DD-r²SCAN": 6.0, "r²SCAN": 6.3}, "slopes_of_the_formation_energy": {"meV_per_%_of_biaxial_strain": {"(0 0 1)": {"HSE06": -91, "DD-r²SCAN": -82, "r²SCAN": -88}}, "meV_per_%_of_strain_under_uniaxial_stress": {"[1 0 0]": {"HSE06": -77, "DD-r²SCAN": -73, "r²SCAN": -73}}}}, {"charge": -1, "net_spin_μB": 0, "structure_in_HSE06": {"point_group_within_0.1_Å": "1", "in_words": "One Si has 3 O at 1.80 to 1.87 Å, and lies 0.56 Å from a site of Hf, which in the perfect crystal has 7 neighbours at a mean 2.15 Å. One F has 2 Hf at 2.09 to 2.12 Å and 1 O at 2.37 Å, and lies 0.21 Å from a site of O, which in the perfect crystal has 3 neighbours at a mean 2.10 Å. The host's other largest moves are O by 0.36 Å and O by 0.31 Å.", "nearest_atoms_Å": ["Si 0.45 -1.01 0.66", "F -0.46 1.00 -0.68", "O -0.90 -1.90 1.47", "O 0.94 0.02 2.07", "O 1.66 -2.23 1.39", "Hf 0.14 1.84 -2.49", "Hf -2.23 1.86 0.11", "O -1.15 3.21 -1.16", "O 1.74 -2.49 -1.29", "O -1.31 -2.08 -1.27"]}, "Bader_charges_and_volumes_in_HSE06": "Si +1.81 e and 11.0 Å³; F -0.81 e and 11.4 Å³", "elastic_dipole_eV": {"HSE06": [10.0, 14.5, 15.0, -3.2, -0.1, -2.0], "DD-r²SCAN": [10.8, 15.3, 15.5, -3.4, 0.0, -2.0], "r²SCAN": [10.2, 14.4, 14.6, -3.2, 0.0, -1.9]}, "relaxation_volume_Å3": {"HSE06": 9.4, "DD-r²SCAN": 9.4, "r²SCAN": 9.3}, "relaxation_volume_with_the_Fermi_level_at_the_conduction_band_Å3": {"HSE06": 8.0, "DD-r²SCAN": 7.6, "r²SCAN": 7.6}, "slopes_of_the_formation_energy": {"meV_per_%_of_biaxial_strain": {"(0 0 1)": {"HSE06": -158, "DD-r²SCAN": -168, "r²SCAN": -159}}, "meV_per_%_of_strain_under_uniaxial_stress": {"[1 0 0]": {"HSE06": -33, "DD-r²SCAN": -34, "r²SCAN": -33}}}}], "levels": [{"transition": "(+1/-1)", "notes": ["These charges' lowest forms are different centres, on unlike sites, along unlike axes or with their parts exchanged. So this level and its shifts hold only if the defect can move from one to the other."], "above_the_valence_band_eV": {"HSE06": 5.01, "DD-r²SCAN": 5.56, "r²SCAN": 4.23}, "growth_of_its_distance_from_the_valence_band_meV_per_GPa": {"HSE06": 15, "DD-r²SCAN": 16, "r²SCAN": 15}, "growth_of_its_distance_from_the_conduction_band_meV_per_GPa": {"HSE06": -6, "DD-r²SCAN": -5, "r²SCAN": -4}}], "agreement_of_the_methods": "Each of the defect's volumes and slopes has 3 methods. Of the 10 that aren't close to zero, they agree on every sign, and their range is a median 6% of the largest size. They agree on the order of the charges' volumes.", "series_in_HSE06": {"hydrostatic_pressure": {"volume_change_%": [-1.5, 0.0, 1.5], "pressure_GPa": [3.48, 0.0, -3.15], "band_gap_eV": [6.121, 6.085, 6.062], "charge_+1": {"change_in_formation_energy_meV": [93, 0, -107], "the_same_at_the_conduction_band_meV": [129, 0, -130], "mean_distance_from_F_to_its_2_nearest_Hf_Å": [2.113, 2.118, 2.123], "mean_distance_from_Si_to_its_4_nearest_O_Å": [1.642, 1.645, 1.647]}, "charge_-1": {"change_in_formation_energy_meV": [190, 0, -196], "mean_distance_from_Si_to_its_3_nearest_O_Å": [1.827, 1.826, 1.826], "mean_distance_from_F_to_its_2_nearest_Hf_Å": [2.101, 2.105, 2.11]}, "(+1/-1)_between_different_centres_above_the_valence_band_eV": [5.062, 5.014, 4.969]}, "biaxial_strain_on_(0 0 1)": {"strain_%": [-2.0, -1.0, 0.0, 1.0, 2.0], "stress_GPa": [-10.51, -5.04, 0.0, 4.52, 8.34], "volume_change_per_unit_strain": 1.42, "band_gap_eV": [6.093, 6.098, 6.085, 6.081, 6.102], "rise_of_the_valence_top_beyond_its_mean_slope_meV": [17, -2, 0, -3, -18], "charge_+1": {"change_in_formation_energy_meV": [153, 78, 0, -106, -244], "the_same_at_the_conduction_band_meV": [160, 91, 0, -111, -227], "mean_distance_from_F_to_its_2_nearest_Hf_Å": [2.115, 2.116, 2.118, 2.12, 2.122], "mean_distance_from_Si_to_its_4_nearest_O_Å": [1.64, 1.642, 1.645, 1.647, 1.648]}, "charge_-1": {"change_in_formation_energy_meV": [234, 144, 0, -166, -345], "mean_distance_from_Si_to_its_3_nearest_O_Å": [1.815, 1.821, 1.826, 1.829, 1.83], "mean_distance_from_F_to_its_2_nearest_Hf_Å": [2.092, 2.099, 2.105, 2.11, 2.113]}, "(+1/-1)_between_different_centres_above_the_valence_band_eV": [5.055, 5.047, 5.014, 4.984, 4.963]}, "uniaxial_stress_along_[1 0 0]": {"strain_%": [-1.0, 0.0, 1.0], "stress_GPa": [-3.36, 0.0, 3.11], "volume_change_per_unit_strain": 0.54, "band_gap_eV": [6.071, 6.085, 6.102], "charge_+1": {"change_in_formation_energy_meV": [73, 0, -82], "the_same_at_the_conduction_band_meV": [59, 0, -65], "mean_distance_from_F_to_its_2_nearest_Hf_Å": [2.119, 2.118, 2.116], "mean_distance_from_Si_to_its_4_nearest_O_Å": [1.644, 1.645, 1.645]}, "charge_-1": {"change_in_formation_energy_meV": [28, 0, -37], "mean_distance_from_Si_to_its_3_nearest_O_Å": [1.825, 1.826, 1.827], "mean_distance_from_F_to_its_2_nearest_Hf_Å": [2.101, 2.105, 2.109]}, "(+1/-1)_between_different_centres_above_the_valence_band_eV": [4.991, 5.014, 5.036]}}, "run_times": ["HSE06 relaxation and search for lower states of the perfect supercell, in the DFT code (144 atoms): 43 s on one H200.", "HSE06 relaxation and search for lower states, in the DFT code, 2 runs (144 atoms): 44 to 46 s each on one H200.", "HSE06 relaxations and searches for lower states under strain of the perfect supercell, in the DFT code, 3 runs (144 atoms): 71 to 142 s each on one H200.", "HSE06 relaxations and searches for lower states under strain, in the DFT code, 2 runs (144 atoms): 259 to 266 s each on one H200.", "DD-r²SCAN relaxation and search for lower states of the perfect supercell, in the DFT code (144 atoms): 57 s on one H100.", "DD-r²SCAN relaxation and search for lower states, in the DFT code, 2 runs (144 atoms): 53 to 55 s each on one H200.", "r²SCAN relaxation and search for lower states of the perfect supercell, in the DFT code (144 atoms): 171 s on 16 vCPUs (AMD EPYC).", "r²SCAN relaxation and search for lower states, in the DFT code, 2 runs (144 atoms): 136 to 240 s each on 16 vCPUs (AMD EPYC)."]}